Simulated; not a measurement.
{"formula": "Mn4FeCo10Ge5", "space_group": "R-3m", "property": "magnetic ground state among collinear orders", "method": {"name": "r²SCAN", "program": "dft", "known_error": "On metals of V to Ni other than oxides and halides in our tests, it told rightly whether a magnet has a net moment or is an antiferromagnet in 82 of 96, made strong magnets' net moments 14% too large on average, and gave moments to 13 of 22 that have no magnetic order. Its competing phases and elements may have used any of our builds. Put on one zero, their energies agreed within 0.13 meV per atom in nine of ten, but about one magnetic run in fifty ended in another state."}, "notes": ["The moments are spins alone, and a site's is that within a sphere whose radius is about 0.4 of its atom's shortest bond.", "A label such as Mn1 counts that element's sites, in the structure's order.", "The polarisation is averaged over about 0.1 eV.", "Moments that are too large can reverse the polarisation's sign, as they do in iron.", "In our tests r²SCAN made most magnetic metals' net moments too large, a few by over half. A weak moment can be several times too large, and even a large one may not be real."], "caution": "Some of these results are doubtful; see the notes after them.", "values": {"magnetic_order": "ferromagnetic", "kind_of_order_is_decided_in_this_method": true, "net_moment_μB_per_formula_unit": 26.03, "magnetisation_T": 1.32, "site_moments_μB": {"Mn1": 3.18, "Mn2": 3.24, "Fe": 3.01, "Co1": 1.17, "Co2": 1.04, "Co3": 1.08, "Co4": 1.32, "Co5": 1.07, "Ge1": -0.05, "Ge2": -0.04}, "spin_polarisation_at_fermi_level_percent": 89, "list_of_orders": [{"order": "parallel spins", "energy_meV_per_magnetic_atom": 0}, {"order": "spins opposed in none of the Co1–Fe pairs at 2.43 Å, none of the Co3–Mn1 pairs at 2.46 Å, 1/4 of the Co2–Mn1 pairs at 2.46 Å and none of the Co1–Mn2 pairs at 2.47 Å", "energy_meV_per_magnetic_atom": 31}, {"order": "spins opposed in none of the Co1–Fe pairs at 2.43 Å, all of the Co3–Mn1 pairs at 2.46 Å, none of the Co2–Mn1 pairs at 2.46 Å and none of the Co1–Mn2 pairs at 2.47 Å", "energy_meV_per_magnetic_atom": 66}, {"order": "spins opposed in all of the Co1–Fe pairs at 2.43 Å, none of the Co3–Mn1 pairs at 2.46 Å, none of the Co2–Mn1 pairs at 2.46 Å and none of the Co1–Mn2 pairs at 2.47 Å", "energy_meV_per_magnetic_atom": 73}]}, "structure": {"cell": {"a": 4.022, "c": 49.249}, "sites": [["Mn", "6c", 0, 0, 0.2], ["Mn", "6c", 0, 0, 0.4], ["Fe", "3a", 0, 0, 0], ["Co", "6c", 0, 0, 0.0493], ["Co", "6c", 0, 0, 0.15], ["Co", "6c", 0, 0, 0.2499], ["Co", "6c", 0, 0, 0.3492], ["Co", "6c", 0, 0, 0.45], ["Ge", "3b", 0, 0, 0.5], ["Ge", "6c", 0, 0, 0.1], ["Ge", "6c", 0, 0, 0.2993]], "relaxed_in": "r²SCAN", "starting_structure": "a guess, made by putting other elements into another crystal's structure, and relaxing or resizing it with learned potentials"}, "ground_state": {"method": "r²SCAN", "program": "dft", "energy_above_hull_meV_per_atom": 0}, "notes_on_the_results": {"notes": ["By their coarse meshes of k-points, the list's energies can be several meV off.", "This is the lowest state found from 48 collinear starts. The list's distances and energies, per Mn or Fe or Co atom, are from rougher runs with fewer k-points, on the structure relaxed from parallel spins. With the two compared states relaxed and with the full k-points, the best other state lies 26 meV per Mn or Fe or Co atom higher. The list leaves out further states, from +69 up.", "The minority spin has a gap of 0.91 eV, with the Fermi level within 0.05 eV of its lower edge."]}}